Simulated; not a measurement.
{"formula": "FrPd2S3", "space_group": "R-3m", "property": "orbital make-up of the electronic states", "method": {"name": "r²SCAN+rVV10, with Löwdin's projections of the states", "program": "our DFT code", "known_error": "In our tests on 61 crystals, our DFT code and VASP agreed within 0.05 eV on a centre and 1 point on a share nine times in ten, but another choice of orbitals often changes a share by 10 to 60% of itself, and typically moves a centre by 0.1 eV, or by 0.3 for an early metal's d and 0.7 for a metal's p."}, "notes": ["Our DFT code projects the states on free atoms' orbitals, made orthogonal by Löwdin's method, and our own script averages over energy, so counts and shares are approximate.", "A shell's centre is the mean energy of the middle 80% of its filled states, over all its element's atoms, and its marks are the means around their 10% and 90% points. Its count includes its share of the bonds, so a formally empty shell has one too.", "Energies are from the valence-band top, and states are counted down to −12 eV, or −17 for S 3p. A shell may have gaps between its marks, so its centre is a mean and needn't be a level. Weight in a distant band can pull a mark far out, and the centre too.", "The shares of the highest filled and the lowest empty state are means over any states that are degenerate with them. Those within 0.3 eV can differ, since a flatter band nearby can outweigh that state.", "The rest of the states lies in shells that aren't named, such as most elements' outer s, or in no orbital, as between the atoms. Most metals' empty p shells aren't projected on, so their neighbours' counts and shares take in part of that weight.", "The values leave out spin–orbit coupling.", "The remaining notes are on the crystal's structure and ground state.", "Nearly all the compounds of Fr from which the hull is built are copies of like elements' compounds, so a missing competing phase is likelier than usual.", "The gap in r²SCAN+rVV10 is typically 20 to 30% too narrow, by our tests."], "structure": {"cell": {"a": 6.993, "c": 21.618}, "sites": [["Fr", "6c", 0, 0, 0.1956], ["Pd", "3a", 0, 0, 0], ["Pd", "9e", 0.5, 0, 0], ["S", "18h", 0.1631, 0.8369, 0.6101]], "relaxed_in": "r²SCAN+rVV10", "starting_structure": "a guess, made by putting other elements into another crystal's structure, with its cell estimated from like compounds, by learned potentials and a fit to DFT's volumes"}, "values": {"filled_shells": {"Pd 4d": {"electrons_per_atom": 8.8, "centre_eV": -2.48, "lower_mark_eV": -4.8, "upper_mark_eV": -0.5}, "S 3p": {"electrons_per_atom": 4.6, "centre_eV": -2.57, "lower_mark_eV": -5.0, "upper_mark_eV": -0.2}}, "shares_within_0.3_eV_of_the_valence_band_top_percent": {"S 3p": 52, "Pd 4d": 42, "the rest": 6}, "shares_within_0.3_eV_of_the_conduction_band_bottom_percent": {"S 3p": 59, "Pd 4d": 32, "the rest": 9}, "shares_of_the_highest_filled_state_percent": {"S 3p": 69, "Pd 4d": 29, "the rest": 2}, "shares_of_the_lowest_empty_state_percent": {"S 3p": 55, "Pd 4d": 34, "the rest": 11}}, "ground_state": {"method": "r²SCAN+rVV10", "program": "our DFT code", "energy_above_hull_meV_per_atom": 4, "magnetic_order": "none"}, "run_times": {"this_property": ["Our DFT code, r²SCAN+rVV10 single point with density of states (12 atoms, 5×5×5 k-mesh, 10×10×10 k-mesh for the density of states): 31 s on 16 vCPUs (Intel Xeon)."]}}